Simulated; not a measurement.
{"property": "how strain changes a point defect's energies", "host": "diamond", "formula": "C", "defect": "B on a site of C paired with a vacancy of C", "symbol": "B_C–v_C", "method": "Plane-wave PAW DFT, in a supercell of 256 sites with one k-point away from Γ, Gaussian smearing of 0.01 eV and no symmetry, at 0 K and without vibrations, dispersion or spin–orbit coupling. Each charge starts from its own lowest site, structure and spin, which a search of many sites, rebonded shapes and random moves had found in r²SCAN and HSE06, without strain and with an older build. HSE06 relaxed the atoms to 0.005 eV/Å without strain, and to 0.01 at each strain of the series. DD-r²SCAN and r²SCAN each moved the atoms again, without strain. Each method has its own lattice and elastic constants, and its cutoff's middle is 390 eV in HSE06, 450 eV in DD-r²SCAN and 450 eV in r²SCAN. DD-r²SCAN is a dielectric-dependent global hybrid on r²SCAN, whose 17.3% of exact exchange is the inverse of r²SCAN's optical permittivity. G₀W₀ gives only the slope of the host's gap, on r²SCAN's orbitals and lattice and among 6×6×6 k-points. Each relaxed cell was searched for lower electronic states, with an open shell's net spin held. A strained one starts from the unstrained structure and magnetic order, so another form may come lower under strain. Dipoles come from the stress less the perfect supercell's, averaged over the defect's own symmetry. Charged formation energies have Kumagai and Oba's correction, with r²SCAN's static permittivity and its slope in the strain. Their dipoles take the band edge's own slope, in place of the program's estimated offset.", "known_error": "Against measurements, and as a share of their mean size, HSE06 missed the volumes of 12 dopants in Si, Ge, GaAs and diamond by 20% on average, the pressure shifts of 16 levels in Si, Ge, GaAs and InP by 19%, and the traceless dipoles of 6 defects in Si and diamond by 26%, with every clear sign right. Most of those levels' shifts are largely the band's own. No other host was checked, and so no oxide or nitride.", "definitions": "Strain and stress are positive in tension. The conventional cell's a lies along x and its b in the plane of x and y, and tensors are listed as xx, yy, zz, yz, xz and xy. The elastic dipole is minus the formation energy's slope in the strain, with the atoms' chemical potentials fixed. The relaxation volume is that energy's slope in the pressure, where 1 Å³ is 6.24 meV/GPa. It's the crystal's change of volume at a fixed number of sites. An atom's listed neighbours are only its nearest, and may leave out bonds that are over about a tenth longer. So these volumes and the series leave out the new site that a vacancy's atom may take elsewhere, which its formation volume and enthalpy would include. A charged defect's values depend on where its electrons go, and have the Fermi level tied to the valence band's top unless they name the conduction band. Where a strain splits either edge, dipoles and slopes take its mean, while the series takes the highest valence state and the lowest conduction one. Under biaxial strain the crystal is a film on the named plane with a free face, and under uniaxial stress a bar along the named direction with free sides, both by linear elasticity. Slopes are for the printed orientation under each equivalent plane or direction. The series takes at each sign the one that lowers the energy most, as if the defect could turn. Each charge is oriented and turned by itself, so the difference of two charges' printed slopes needn't be a level's.", "notes": ["By the search it can also take the charge -3 and -2, at which it wasn't strained.", "At a biaxial strain of -2% in HSE06, the charge 0 may have changed its form, as its spin moved."], "host_crystal": {"space_group": "Fd-3m", "a_b_c_Å": {"HSE06": [3.545, 3.545, 3.545], "DD-r²SCAN": [3.546, 3.546, 3.546], "r²SCAN": [3.56, 3.56, 3.56]}, "volume_per_atom_Å3": {"HSE06": 5.57, "DD-r²SCAN": 5.57, "r²SCAN": 5.64}, "bulk_modulus_GPa": {"HSE06": 471, "DD-r²SCAN": 471, "r²SCAN": 451}, "elastic_constants_in_HSE06_GPa": {"C11": 1138, "C12": 137, "C44": 609}, "band_gap_eV": {"HSE06": 5.33, "DD-r²SCAN": 5.62, "r²SCAN": 4.36}, "gap_under_pressure_meV_per_GPa": {"HSE06": 5.3, "DD-r²SCAN": 5.4, "r²SCAN": 5.1, "G₀W₀": 6.2}, "dipole_to_add_per_unit_charge_for_the_conduction_band_in_HSE06_eV": [2.5, 2.5, 2.5, 0.0, 0.0, 0.0]}, "states": [{"charge": 1, "net_spin_μB": 0, "structure_in_HSE06": {"point_group_within_0.04_Å": "3m", "in_words": "One B has 3 C at 1.54 Å, and lies on a site of C, which in the perfect crystal has 4 neighbours at a mean 1.53 Å. A site of C, which in the perfect crystal has 4 neighbours at a mean 1.53 Å, is empty, with 3 C at 1.66 Å and 1 B at 1.66 Å from its middle.", "nearest_atoms_Å": ["B 0.48 -0.48 0.48", "C 1.31 -1.31 -0.52", "C -0.52 -1.31 1.31", "C 1.31 0.52 1.31", "C -1.43 -0.48 -1.43", "C 0.48 1.43 -1.43", "C -1.43 1.43 0.48"]}, "Bader_charges_and_volumes_in_HSE06": "B +1.92 e and 2.7 Å³", "elastic_dipole_eV": {"HSE06": [4.5, 4.5, 4.5, 2.1, -2.1, 2.1], "DD-r²SCAN": [4.6, 4.6, 4.6, 2.1, -2.1, 2.1], "r²SCAN": [4.6, 4.6, 4.6, 2.3, -2.3, 2.3]}, "relaxation_volume_Å3": {"HSE06": 1.5, "DD-r²SCAN": 1.6, "r²SCAN": 1.6}, "relaxation_volume_with_the_Fermi_level_at_the_conduction_band_Å3": {"HSE06": 2.4, "DD-r²SCAN": 2.4, "r²SCAN": 2.5}, "slopes_of_the_formation_energy": {"meV_per_%_of_biaxial_strain": {"(0 0 1), (0 1 0), (1 0 0)": {"HSE06": -79, "DD-r²SCAN": -83, "r²SCAN": -82}}, "meV_per_%_of_strain_under_uniaxial_stress": {"[1 1 0], [1 0 -1], [0 1 1]": {"HSE06": -61, "DD-r²SCAN": -62, "r²SCAN": -64}, "[1 -1 0], [1 0 1], [0 1 -1]": {"HSE06": -18, "DD-r²SCAN": -20, "r²SCAN": -17}}}}, {"charge": 0, "net_spin_μB": 1, "structure_in_HSE06": {"point_group_within_0.04_Å": "m", "in_words": "One B has 3 C at 1.54 to 1.55 Å, and lies on a site of C, which in the perfect crystal has 4 neighbours at a mean 1.53 Å. A site of C, which in the perfect crystal has 4 neighbours at a mean 1.53 Å, is empty, with 3 C at 1.61 to 1.65 Å and 1 B at 1.63 Å from its middle. The largest moments, in μB, are 0.41 on C, 0.41 on C and -0.18 on C.", "nearest_atoms_Å": ["B 0.47 0.47 0.47", "C -0.52 1.31 1.31", "C 1.31 -0.52 1.31", "C 1.31 1.31 -0.52", "C -1.40 -1.40 0.46", "C 0.49 -1.44 -1.40", "C -1.44 0.49 -1.40"]}, "Bader_charges_and_volumes_in_HSE06": "B +1.93 e and 2.6 Å³", "elastic_dipole_eV": {"HSE06": [6.0, 6.0, 1.1, -1.7, -1.7, -6.7], "DD-r²SCAN": [6.8, 6.8, 2.1, -1.7, -1.7, -6.5], "r²SCAN": [6.0, 6.0, 1.4, -1.9, -1.9, -6.5]}, "relaxation_volume_Å3": {"HSE06": 1.5, "DD-r²SCAN": 1.8, "r²SCAN": 1.6}, "slopes_of_the_formation_energy": {"meV_per_%_of_biaxial_strain": {"(0 0 1)": {"HSE06": -118, "DD-r²SCAN": -130, "r²SCAN": -117}, "(0 1 0), (1 0 0)": {"HSE06": -57, "DD-r²SCAN": -74, "r²SCAN": -61}}, "meV_per_%_of_strain_under_uniaxial_stress": {"[1 1 0]": {"HSE06": 9, "DD-r²SCAN": 1, "r²SCAN": 9}, "[1 -1 0]": {"HSE06": -127, "DD-r²SCAN": -130, "r²SCAN": -124}, "[1 0 -1], [0 1 -1]": {"HSE06": -46, "DD-r²SCAN": -54, "r²SCAN": -49}, "[0 1 1], [1 0 1]": {"HSE06": -11, "DD-r²SCAN": -19, "r²SCAN": -11}}}}, {"charge": -1, "net_spin_μB": 2, "structure_in_HSE06": {"point_group_within_0.04_Å": "3m", "in_words": "One B has 3 C at 1.56 Å, and lies on a site of C, which in the perfect crystal has 4 neighbours at a mean 1.53 Å. A site of C, which in the perfect crystal has 4 neighbours at a mean 1.53 Å, is empty, with 1 B at 1.53 Å and 3 C at 1.62 Å from its middle. The largest moments, in μB, are 0.44 on C, 0.44 on C and 0.44 on C.", "nearest_atoms_Å": ["B -0.44 -0.44 -0.44", "C 0.49 -1.33 -1.33", "C -1.33 0.49 -1.33", "C -1.33 -1.33 0.49", "C 1.37 1.37 -0.52", "C 1.37 -0.52 1.37", "C -0.52 1.37 1.37"]}, "Bader_charges_and_volumes_in_HSE06": "B +1.86 e and 2.9 Å³", "elastic_dipole_eV": {"HSE06": [3.4, 3.4, 3.4, -6.0, -6.0, -6.0], "DD-r²SCAN": [3.6, 3.6, 3.6, -6.0, -6.0, -6.0], "r²SCAN": [3.5, 3.5, 3.5, -5.8, -5.8, -5.8]}, "relaxation_volume_Å3": {"HSE06": 1.2, "DD-r²SCAN": 1.2, "r²SCAN": 1.2}, "relaxation_volume_with_the_Fermi_level_at_the_conduction_band_Å3": {"HSE06": 0.3, "DD-r²SCAN": 0.4, "r²SCAN": 0.4}, "slopes_of_the_formation_energy": {"meV_per_%_of_biaxial_strain": {"(0 0 1), (0 1 0), (1 0 0)": {"HSE06": -61, "DD-r²SCAN": -65, "r²SCAN": -62}}, "meV_per_%_of_strain_under_uniaxial_stress": {"[1 1 0], [0 1 1], [1 0 1]": {"HSE06": 30, "DD-r²SCAN": 28, "r²SCAN": 28}, "[1 -1 0], [1 0 -1], [0 1 -1]": {"HSE06": -90, "DD-r²SCAN": -92, "r²SCAN": -89}}}}], "levels": [{"transition": "(+1/0)", "above_the_valence_band_eV": {"HSE06": 0.84, "DD-r²SCAN": 0.79, "r²SCAN": 0.44}, "growth_of_its_distance_from_the_valence_band_meV_per_GPa": {"HSE06": 0, "DD-r²SCAN": 1, "r²SCAN": 0}, "growth_of_its_distance_from_the_conduction_band_meV_per_GPa": {"HSE06": 6, "DD-r²SCAN": 4, "r²SCAN": 6}}, {"transition": "(0/-1)", "above_the_valence_band_eV": {"HSE06": 1.84, "DD-r²SCAN": 1.89, "r²SCAN": 1.39}, "growth_of_its_distance_from_the_valence_band_meV_per_GPa": {"HSE06": -2, "DD-r²SCAN": -3, "r²SCAN": -2}, "growth_of_its_distance_from_the_conduction_band_meV_per_GPa": {"HSE06": 7, "DD-r²SCAN": 9, "r²SCAN": 7}}], "agreement_of_the_methods": "Each of the defect's volumes and slopes has 3 methods. Of the 18 that aren't close to zero, they agree on every sign, and their range is a median 9% of the largest size.", "series_in_HSE06": {"hydrostatic_pressure": {"volume_change_%": [-1.5, 0.0, 1.5], "pressure_GPa": [7.27, 0.0, -6.85], "band_gap_eV": [5.365, 5.327, 5.29], "charge_+1": {"change_in_formation_energy_meV": [62, 0, -74], "the_same_at_the_conduction_band_meV": [100, 0, -111], "mean_distance_from_B_to_its_3_nearest_C_Å": [1.535, 1.54, 1.545], "mean_distance_from_an_empty_site_of_C_to_its_neighbours_Å": [1.638, 1.657, 1.675]}, "charge_0": {"change_in_formation_energy_meV": [59, 0, -73], "mean_distance_from_B_to_its_3_nearest_C_Å": [1.54, 1.544, 1.549], "mean_distance_from_an_empty_site_of_C_to_its_neighbours_Å": [1.616, 1.636, 1.656]}, "charge_-1": {"change_in_formation_energy_meV": [45, 0, -58], "mean_distance_from_B_to_its_3_nearest_C_Å": [1.561, 1.564, 1.569], "mean_distance_from_an_empty_site_of_C_to_its_neighbours_Å": [1.582, 1.6, 1.618]}, "(+1/0)_above_the_valence_band_eV": [0.838, 0.841, 0.842], "(0/-1)_above_the_valence_band_eV": [1.822, 1.837, 1.852]}, "biaxial_strain_on_(0 0 1)_unless_another_is_named": {"strain_%": [-2.0, -1.0, 0.0, 1.0, 2.0], "stress_GPa": [-26.75, -12.89, 0.0, 11.97, 23.08], "volume_change_per_unit_strain": 1.76, "band_gap_eV": [5.068, 5.2, 5.327, 4.951, 4.59], "rise_of_the_valence_top_beyond_its_mean_slope_meV": [146, 69, 0, 130, 254], "what_spin–orbit_coupling_would_add_to_that_rise_meV": [0, 0, 0, -5, -5], "charge_+1": {"change_in_formation_energy_meV": [215, 127, 0, 29, 13], "the_same_at_the_conduction_band_meV": [-44, 0, 0, -347, -724], "mean_distance_from_B_to_its_3_nearest_C_Å": [1.529, 1.534, 1.54, 1.546, 1.552], "mean_distance_from_an_empty_site_of_C_to_its_neighbours_Å": [1.612, 1.635, 1.657, 1.679, 1.7]}, "charge_0": {"plane": ["(0 1 0)", "(0 1 0)", null, "(0 0 1)", "(0 0 1)"], "change_in_formation_energy_meV": [-24, 27, 0, -136, -304], "mean_distance_from_B_to_its_3_nearest_C_Å": [1.533, 1.539, 1.544, 1.549, 1.555], "mean_distance_from_an_empty_site_of_C_to_its_neighbours_Å": [1.581, 1.611, 1.636, 1.658, 1.681]}, "charge_-1": {"change_in_formation_energy_meV": [-118, -31, 0, -210, -452], "mean_distance_from_B_to_its_3_nearest_C_Å": [1.557, 1.56, 1.564, 1.569, 1.575], "mean_distance_from_an_empty_site_of_C_to_its_neighbours_Å": [1.556, 1.578, 1.6, 1.621, 1.642]}, "(+1/0)_above_the_valence_band_eV": [0.603, 0.741, 0.841, 0.677, 0.524], "(0/-1)_above_the_valence_band_eV": [1.743, 1.779, 1.837, 1.762, 1.689]}, "uniaxial_stress_along_[1 1 0]_unless_another_is_named": {"strain_%": [-1.0, 0.0, 1.0], "stress_GPa": [-12.67, 0.0, 11.93], "volume_change_per_unit_strain": 0.87, "band_gap_eV": [5.246, 5.327, 5.129], "rise_of_the_valence_top_beyond_its_mean_slope_meV": [52, 0, 63], "what_spin–orbit_coupling_would_add_to_that_rise_meV": [-4, 0, -4], "charge_+1": {"direction": ["[1 -1 0]", null, "[1 1 0]"], "change_in_formation_energy_meV": [58, 0, -11], "the_same_at_the_conduction_band_meV": [-23, 0, -209], "mean_distance_from_B_to_its_3_nearest_C_Å": [1.541, 1.54, 1.547], "mean_distance_from_an_empty_site_of_C_to_its_neighbours_Å": [1.645, 1.657, 1.667]}, "charge_0": {"direction": ["[1 1 0]", null, "[1 -1 0]"], "change_in_formation_energy_meV": [-22, 0, -131], "mean_distance_from_B_to_its_3_nearest_C_Å": [1.546, 1.544, 1.55], "mean_distance_from_an_empty_site_of_C_to_its_neighbours_Å": [1.622, 1.636, 1.645]}, "charge_-1": {"direction": ["[1 1 0]", null, "[1 -1 0]"], "change_in_formation_energy_meV": [-99, 0, -159], "mean_distance_from_B_to_its_3_nearest_C_Å": [1.567, 1.564, 1.571], "mean_distance_from_an_empty_site_of_C_to_its_neighbours_Å": [1.587, 1.6, 1.609]}, "(+1/0)_above_the_valence_band_eV": [0.761, 0.841, 0.721], "(0/-1)_above_the_valence_band_eV": [1.76, 1.837, 1.809]}}, "run_times": ["HSE06 relaxation and search for lower states of the perfect supercell, in the DFT code (256 atoms): 571 s on 8 vCPUs (AMD EPYC).", "HSE06 relaxation and search for lower states, in the DFT code, 3 runs (255 atoms): 27 to 31 s each on one H200.", "HSE06 relaxations and searches for lower states under strain of the perfect supercell, in the DFT code, 3 runs (256 atoms): 35 to 52 s each on one H200.", "HSE06 relaxations and searches for lower states under strain of the perfect supercell, in the DFT code, 2 runs (256 atoms): 37 to 60 s each on one H100.", "HSE06 relaxations and searches for lower states under strain, in the DFT code (255 atoms): 138 s on one H200.", "HSE06 relaxations and searches for lower states under strain, in the DFT code, 2 runs (255 atoms): 109 to 140 s each on one H100.", "DD-r²SCAN relaxation and search for lower states of the perfect supercell, in the DFT code (256 atoms): 37 s on one H200.", "DD-r²SCAN relaxation and search for lower states, in the DFT code, 3 runs (255 atoms): 30 to 56 s each on one H100.", "r²SCAN relaxation and search for lower states of the perfect supercell, in the DFT code (256 atoms): 114 s on 8 vCPUs (AMD EPYC).", "r²SCAN relaxation and search for lower states, in the DFT code, 3 runs (255 atoms): 170 to 290 s each on 8 vCPUs (AMD EPYC)."]}